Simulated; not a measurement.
{"formula": "NbMnNi", "space_group": "Amm2", "property": "magnetic ground state among collinear orders", "method": {"name": "r²SCAN", "program": "dft", "known_error": "On metals of V to Ni other than oxides and halides in our tests, it told rightly whether a magnet has a net moment or is an antiferromagnet in 82 of 96, made strong magnets' net moments 14% too large on average, and gave moments to 13 of 22 that have no magnetic order. Its competing phases and elements may have used any of our builds. Put on one zero, their energies agreed within 0.13 meV per atom in nine of ten, but about one magnetic run in fifty ended in another state."}, "notes": ["The moments are spins alone, and a site's is that within a sphere whose radius is about 0.4 of its atom's shortest bond.", "A label such as Nb1 counts that element's sites, in the structure's order.", "The polarisation is averaged over about 0.1 eV.", "Moments that are too large can reverse the polarisation's sign, as they do in iron.", "In our tests r²SCAN made most magnetic metals' net moments too large, a few by over half. A weak moment can be several times too large, and even a large one may not be real.", "r²SCAN's large moments on Mn made several metals' volumes over 5% too large in our tests."], "caution": "Some of these results are doubtful; see the notes after them.", "values": {"magnetic_order": "ferrimagnetic", "kind_of_order_is_decided_in_this_method": true, "net_moment_μB_per_formula_unit": 1.1, "magnetisation_T": 0.32, "site_moments_μB": {"Nb1": -0.3, "Nb2": -0.47, "Mn1": 2.63, "Mn2": 3.1, "Mn3": [2.74, -2.79], "Ni1": 0.26, "Ni2": [0.3, 0.09]}, "spin_polarisation_at_fermi_level_percent": 8, "list_of_orders": [{"order": "the ground state's order (spins opposed in half of the Mn1–Mn3 pairs at 2.41 Å, half at 2.46 Å and none of the Mn1–Mn2 pairs at 4.82 Å)", "energy_meV_per_magnetic_atom": -52}, {"order": "spins opposed in all of the Mn1–Mn3 pairs at 2.41 Å, all at 2.46 Å and all of the Mn1–Mn2 pairs at 4.82 Å", "energy_meV_per_magnetic_atom": -44}, {"order": "spins opposed in half of the Mn1–Mn3 pairs at 2.41 Å, half at 2.46 Å and all of the Mn1–Mn2 pairs at 4.82 Å", "energy_meV_per_magnetic_atom": -40}, {"order": "parallel spins on Mn1, Mn2 and Mn3 with Nb1 and Nb2 opposed", "energy_meV_per_magnetic_atom": 0}]}, "structure": {"cell": {"a": 7.948, "b": 4.862, "c": 8.432}, "sites": [["Nb", "4c", 0.1922, 0, 0], ["Nb", "4c", 0.3143, 0, 0.3336], ["Mn", "2a", 0, 0, 0.4921], ["Mn", "2b", 0.5, 0, 0.8226], ["Mn", "4d", 0, 0.2488, 0.2473], ["Ni", "4c", 0.249, 0, 0.6591], ["Ni", "4e", 0.5, 0.2468, 0.0709]], "relaxed_in": "r²SCAN", "starting_structure": "a guess, made by putting other elements into another crystal's structure, and relaxing or resizing it with learned potentials"}, "ground_state": {"method": "r²SCAN", "program": "dft", "energy_above_hull_meV_per_atom": 58}, "notes_on_the_results": {"notes": ["By their coarse meshes of k-points, the list's energies can be several meV off.", "Spins are opposed in half of the Mn1–Mn3 pairs at 2.39 Å and in all of the Mn3–Mn3 pairs at 2.42 Å.", "This is the lowest state found from 22 collinear starts. The list's distances and energies, per Mn, are from rougher runs with fewer k-points, on the structure relaxed from parallel spins. With the two compared states relaxed and with the full k-points, this state lies 67 meV per Mn below the state whose large Mn spins are parallel. The list leaves out further states, from −40 up.", "By our own fit to the orders' energies, the couplings compete. So a non-collinear order, which this search leaves out, may be lower.", "In its magnetic order, a distortion strains the crystal by up to 0.8% and shifts atoms by up to 0.02 Å, which is averaged out in the structure that is given."]}}